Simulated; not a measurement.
{"material": "P4/mmm Ca₃BN₃(110) on C2/c Y₂SiO₅(11-1)", "family": "junctions of semiconductors and insulators", "design": {"substrate": "Y2SiO5", "film": "Ca3BN3", "fit": 1}, "method": "One abrupt interface between two stoichiometric slabs in vacuum, at 0 K, with the film strained to the substrate. Indices are on the axes of each space group's standard setting. Each crystal was relaxed beforehand in r²SCAN+rVV10 in VASP. The learned potential PET-MAD ranked its faces and endings, and with D3 chose the arrangement, and but for magnetic metals and some other magnets set the film's thinning and inner displacements and each slab's far face, which DFT holds as they are. r²SCAN+rVV10 in our DFT code (PAW, 480 eV, dipole correction) relaxed up to 6 Å on each side of the interface, and the same atoms of each slab alone, for up to three pairs of endings. The values are those of the pair with the highest work of separation less the cost of its two cuts, which is the potential's less what the bare slabs gain in DFT. Band edges are those of the unstrained bulk crystals in HSE06, plus any spin–orbit shift from r²SCAN in VASP, lined up by the atoms' potentials in each slab's middle, and followed to the interface along any field there.", "check_against_measurements": {"summary": "The valence offsets were compared with published measurements on 103 pairs, whatever face was measured, and the conduction offsets on 40, many of them derived from measured gaps. They were 0.91 and 0.93 eV off (root mean square). Half of the valence offsets were within 0.38 eV, but 19 missed by over 1 eV, and the worst by 3.9 eV. Sorted afterwards, those with a face that is said to be made neutral by a partly filled plane, or with a warning of a field, did no better than predicting no change, and those with a gap of over 6 eV were about 1.2 eV off. The work and the dipole are unchecked. About a fifth of the library was added after this comparison: most of its magnets, ordered alloys and semimetals, every crystal of over 24 atoms, and those with Pr, Nd or a noble gas.", "properties": {"valence offset": {"bar": "missed, with a mean error in a change of 0.92 eV, against a bar of 0.35 and 1.76 for predicting no change", "least_change_taken_as_resolved": "0.95 eV"}, "conduction offset": {"bar": "missed, with a mean error in a change of 0.70 eV, against a bar of 0.35 and 1.42 for predicting no change", "least_change_taken_as_resolved": "0.95 eV"}}}, "known_limit": "Our DFT code often warns that a k-mesh, which is shifted off Γ, lacks the crystal's symmetry. For 107 bulk crystals with that warning, the HSE06 gaps were within 0.1 eV of VASP's. Its effect on the slabs is untested.", "warnings": ["Only those faces of Y₂SiO₅ that have small cells were tried, so it may have one of lower energy.", "Nothing tests how far the two crystals would react in time, or whether this interface could be grown. Other faces, endings or oxygen contents can give very different values."], "caution": "Some of these results are doubtful; see the notes after them.", "substrate": {"formula": "Y2SiO5", "space_group": "C2/c", "lattice_lengths_A": [14.412, 6.704, 10.377], "face": "(11-1)", "cells_in_the_ending": 1, "outer_planes_before_relaxing": "YO₂, YSiO₃ at 0.9 Å, Y₂O at 1.6 Å, O₂ at 2.1 Å (the cut goes through a plane of YO₃, and leaves it partly filled, with YO₂)", "on_the_relaxed_bare_face": "each element's outermost atom lies at a depth of 0.0 Å for O, 0.3 Å for Y and 1.0 Å for Si", "hse06_gap_eV": 6.56, "r2scan_rvv10_gap_without_spin_orbit_coupling_eV": 5.42, "spin_orbit_coupling_included": true, "bare_ionisation_energy_eV": 6.91, "bare_electron_affinity_eV": 0.35}, "film": {"formula": "Ca3BN3", "space_group": "P4/mmm", "lattice_lengths_A": [3.545, 3.545, 8.099], "face": "(110)", "cells_in_the_ending": 1, "outer_planes_before_relaxing": "Ca₃BN₃, Ca₃BN₃ at 2.5 Å", "on_the_relaxed_bare_face": "each element's outermost atom lies at a depth of 0.0 Å for Ca, 0.0 Å for B and 0.1 Å for N", "note": "The lattice lengths are the unstrained crystal's, and the bare levels the strained film's.", "hse06_gap_eV": 1.29, "r2scan_rvv10_gap_without_spin_orbit_coupling_eV": 0.79, "spin_orbit_coupling_included": false, "bare_ionisation_energy_eV": 2.75, "bare_electron_affinity_eV": 1.46}, "fit": "2 cells of Ca₃BN₃(110) on 1 of Y₂SiO₅(11-1), with [001] along [1-10], in 75.9 Å² and 254 atoms; the film is strained by −1.8% and −4.9% in the plane and +1.9% along its normal", "values": {"valence_offset_eV": 4.19, "conduction_offset_eV": -1.08, "work_of_separation_J_per_m2": 1.33, "shortest_distance_across_A": 2.19, "interface_dipole_eV": 0.03, "alignment": "straddling (type I), with the lower conduction edge in Ca₃BN₃ and the higher valence edge in Ca₃BN₃"}, "standard_errors": {}, "definitions": {"valence_offset_eV": "The film's valence edge less the substrate's.", "conduction_offset_eV": "The film's conduction edge less the substrate's.", "work_of_separation_J_per_m2": "The energy to part the interface into two relaxed slabs, with the film still strained.", "shortest_distance_across_A": "The shortest distance between an atom of the substrate and one of the film.", "interface_dipole_eV": "How far joining raises the film's levels against the substrate's, from where a common vacuum level puts them."}, "search": ["the learned potential PET-MAD, with D3's dispersion, relaxed 32 placings, and has a work of separation of 1.42 J/m² for this one", "Y₂SiO₅ ends, before relaxing and in one cell of its face, in YO₂, YSiO₃ at 0.9 Å, Y₂O at 1.6 Å, O₂ at 2.1 Å (the cut goes through a plane of YO₃, and leaves it partly filled, with YO₂)", "Ca₃BN₃ ends, before relaxing and in one cell of its face, in Ca₃BN₃, Ca₃BN₃ at 2.5 Å"], "other_endings": [], "bonding": "shortest distance across 2.19 Å (N–Y, the film's atom first); contacts within 1.17 times their covalent radii and 0.7 Å of both atoms' shortest: N–Y 4.0 per nm² at 2.19–3.02 Å, Ca–O 5.3 per nm² at 2.35–2.54 Å, B–Y 1.3 per nm² at 2.57 Å, Ca–Si 1.3 per nm² at 3.27 Å, Ca–Y 1.3 per nm² at 4.20 Å", "structure": {"cell_A": [[7.948, 0.0, 0.0], [-0.104, 9.545, 0.0], [0.0, 0.0, 57.6]], "symbols": "O O Y O O Y O Si O Y Y O O O Si O O Si O O O Y Y O Si O Y O O Y O O O O Y O O Y O Si O Y Y O O O Si O O Si O O O Y Y O Si O Y O O Y O O O O Y O O Y O Si O Y Y O O O Si O O Si O O O Y Y O Si O Y O O Y O O O O Y O O Y O Si O Y Y O O O Si O O Si O O O Y Y O Si O Y O O Y O O Ca Ca Ca B N N N Ca Ca Ca B N N N Ca Ca Ca B N N N Ca Ca Ca B N N N Ca Ca Ca B N N N Ca Ca Ca B N N N Ca Ca Ca B N N N Ca Ca Ca B N N N Ca Ca Ca B N N N Ca Ca Ca B N N N Ca Ca Ca B N N N Ca Ca Ca B N N N Ca Ca Ca B N N N Ca Ca Ca B N N N Ca Ca Ca B N N N Ca Ca Ca B N N N Ca Ca Ca B N N N Ca Ca Ca B N N N", "substrate_atoms": 128, "positions_from_the_learned_potential_A": [[3.55, 8.67, 6.6], [0.92, 3.66, 6.77], [4.08, 6.62, 6.92], [0.16, 1.09, 7.7], [2.62, 1.52, 7.38], [1.41, 8.83, 7.47], [5.45, 4.92, 7.4], [1.23, 2.33, 7.62], [2.19, 6.56, 7.81], [4.39, 0.55, 8.18], [0.46, 5.21, 8.24], [7.53, 7.51, 8.24], [4.87, 7.45, 8.75], [5.33, 2.5, 8.75], [5.3, 4.13, 8.8], [1.17, 2.96, 9.17], [2.55, 8.98, 9.3], [6.35, 7.93, 9.29], [6.09, 9.52, 9.51], [6.7, 4.43, 9.66], [4.0, 4.66, 9.64], [3.17, 6.75, 10.16], [7.22, 1.97, 10.06], [1.36, 5.56, 10.32], [2.29, 0.06, 10.78], [6.56, 7.28, 10.76], [2.39, 3.55, 10.9], [0.72, 0.31, 10.95], [3.17, 1.41, 10.95], [7.48, 5.4, 11.57], [2.82, 8.43, 11.71], [0.4, 3.33, 11.84], [6.28, 1.48, 12.07], [3.73, 5.92, 12.23], [7.01, 8.9, 12.31], [3.51, 3.38, 12.92], [5.94, 4.47, 12.92], [4.28, 1.24, 12.95], [0.18, 7.06, 13.03], [4.36, 4.74, 13.16], [5.17, 8.8, 13.52], [7.34, 2.8, 13.72], [3.34, 7.6, 13.77], [2.6, 0.2, 14.08], [7.85, 0.33, 14.24], [0.32, 4.82, 14.43], [0.21, 6.44, 14.54], [4.05, 5.29, 14.68], [5.45, 1.88, 14.79], [1.34, 0.72, 14.94], [1.23, 2.35, 15.04], [1.64, 6.84, 15.23], [6.89, 6.97, 15.39], [6.05, 9.11, 15.7], [2.15, 4.36, 15.76], [4.22, 7.9, 15.95], [5.13, 2.43, 16.31], [1.37, 0.11, 16.44], [5.22, 5.93, 16.52], [3.56, 2.69, 16.55], [5.99, 3.79, 16.55], [2.38, 7.8, 17.16], [5.77, 1.24, 17.24], [3.21, 5.69, 17.4], [1.16, 3.86, 17.66], [6.56, 8.31, 17.82], [2.0, 1.74, 17.9], [6.33, 5.76, 18.51], [0.82, 6.86, 18.51], [7.1, 3.62, 18.54], [3.01, 9.44, 18.62], [7.19, 7.12, 18.75], [0.16, 1.64, 19.12], [2.22, 5.19, 19.31], [6.28, 0.44, 19.36], [5.43, 2.58, 19.67], [2.73, 2.71, 19.83], [3.15, 7.2, 20.02], [3.04, 8.83, 20.13], [6.87, 7.67, 20.27], [0.33, 4.26, 20.39], [4.17, 3.11, 20.53], [4.06, 4.73, 20.63], [4.47, 9.22, 20.82], [1.77, 9.35, 20.98], [1.03, 1.95, 21.29], [4.98, 6.75, 21.35], [7.15, 0.74, 21.54], [0.01, 4.81, 21.9], [4.19, 2.49, 22.03], [0.1, 8.31, 22.12], [6.39, 5.07, 22.14], [0.87, 6.17, 22.15], [5.31, 0.65, 22.75], [0.65, 3.63, 22.83], [6.04, 8.07, 22.99], [3.99, 6.21, 23.28], [1.54, 1.09, 23.38], [4.86, 4.14, 23.48], [1.21, 8.11, 24.15], [3.66, 9.24, 24.14], [1.96, 5.96, 24.12], [5.82, 2.28, 24.24], [2.08, 9.48, 24.34], [3.01, 3.95, 24.75], [5.11, 7.58, 24.96], [1.19, 2.75, 24.9], [0.39, 4.88, 25.48], [5.62, 5.04, 25.53], [6.33, 0.06, 25.48], [6.05, 1.65, 25.71], [1.82, 0.55, 25.83], [3.1, 6.52, 25.9], [7.04, 5.4, 26.32], [7.0, 7.03, 26.32], [7.48, 2.19, 26.26], [4.88, 2.13, 26.76], [3.78, 4.3, 26.77], [0.02, 8.93, 26.87], [2.16, 2.92, 27.42], [3.25, 7.3, 27.33], [6.99, 4.77, 27.84], [3.3, 0.77, 27.66], [1.91, 8.07, 27.83], [4.34, 8.48, 27.04], [0.16, 2.83, 28.23], [3.88, 6.1, 28.22], [7.79, 0.65, 28.65], [3.61, 2.9, 50.84], [5.76, 5.31, 51.0], [1.4, 5.27, 50.99], [7.58, 2.9, 50.97], [3.58, 5.29, 50.87], [6.24, 2.93, 50.92], [0.97, 2.88, 50.91], [3.59, 5.29, 48.38], [5.85, 2.92, 48.42], [1.37, 2.89, 48.42], [7.56, 5.29, 48.42], [3.61, 2.9, 48.4], [6.22, 5.31, 48.41], [0.95, 5.27, 48.4], [3.61, 2.9, 45.87], [5.81, 5.29, 45.87], [1.37, 5.28, 45.87], [7.59, 2.9, 45.87], [3.59, 5.29, 45.87], [6.25, 2.9, 45.87], [0.98, 2.9, 45.87], [3.59, 5.29, 43.32], [5.83, 2.91, 43.32], [1.39, 2.9, 43.32], [7.56, 5.29, 43.32], [3.61, 2.9, 43.32], [6.22, 5.28, 43.32], [0.95, 5.29, 43.31], [3.61, 2.9, 40.76], [5.81, 5.29, 40.76], [1.37, 5.28, 40.76], [7.59, 2.9, 40.76], [3.59, 5.29, 40.76], [6.25, 2.9, 40.76], [0.98, 2.9, 40.76], [3.59, 5.29, 38.21], [5.83, 2.91, 38.21], [1.39, 2.9, 38.21], [7.56, 5.29, 38.21], [3.61, 2.9, 38.21], [6.22, 5.28, 38.21], [0.95, 5.29, 38.2], [3.61, 2.9, 35.65], [5.81, 5.29, 35.65], [1.37, 5.28, 35.65], [7.59, 2.9, 35.65], [3.59, 5.29, 35.65], [6.25, 2.9, 35.65], [0.98, 2.9, 35.65], [3.62, 5.29, 33.11], [5.83, 2.94, 33.06], [1.36, 2.9, 33.13], [7.57, 5.29, 33.19], [3.6, 2.83, 33.09], [6.24, 5.31, 33.26], [0.96, 5.26, 33.16], [3.54, 2.92, 30.71], [5.5, 5.39, 29.77], [1.29, 5.33, 30.65], [7.42, 2.95, 30.71], [3.47, 5.2, 30.79], [6.11, 2.96, 30.52], [0.82, 2.93, 30.62], [3.56, 7.67, 50.84], [5.81, 0.53, 51.0], [1.45, 0.5, 50.99], [7.53, 7.68, 50.97], [3.63, 0.51, 50.87], [6.18, 7.7, 50.92], [0.92, 7.65, 50.91], [3.64, 0.52, 48.38], [5.8, 7.69, 48.42], [1.32, 7.66, 48.42], [7.61, 0.52, 48.42], [3.56, 7.67, 48.4], [6.27, 0.54, 48.41], [1.0, 0.5, 48.4], [3.56, 7.67, 45.87], [5.86, 0.52, 45.87], [1.42, 0.51, 45.87], [7.53, 7.68, 45.87], [3.64, 0.52, 45.87], [6.2, 7.67, 45.87], [0.92, 7.68, 45.87], [3.64, 0.52, 43.32], [5.78, 7.68, 43.32], [1.34, 7.67, 43.32], [7.61, 0.52, 43.32], [3.56, 7.68, 43.32], [6.28, 0.51, 43.32], [1.0, 0.52, 43.31], [3.56, 7.67, 40.76], [5.86, 0.52, 40.76], [1.42, 0.51, 40.76], [7.53, 7.68, 40.76], [3.64, 0.52, 40.76], [6.2, 7.67, 40.76], [0.92, 7.68, 40.76], [3.64, 0.52, 38.21], [5.78, 7.68, 38.21], [1.34, 7.67, 38.21], [7.61, 0.52, 38.21], [3.56, 7.68, 38.21], [6.28, 0.51, 38.21], [1.0, 0.52, 38.2], [3.56, 7.67, 35.65], [5.86, 0.52, 35.65], [1.42, 0.51, 35.65], [7.53, 7.68, 35.65], [3.64, 0.52, 35.65], [6.2, 7.67, 35.65], [0.92, 7.68, 35.65], [3.66, 0.5, 33.21], [5.79, 7.66, 32.96], [1.3, 7.67, 33.14], [7.61, 0.53, 33.07], [3.54, 7.74, 32.99], [6.27, 0.54, 33.05], [1.0, 0.52, 33.1], [3.48, 7.6, 30.56], [5.85, 0.49, 30.09], [1.28, 0.4, 30.48], [7.33, 7.64, 30.59], [3.52, 0.61, 29.84], [5.99, 7.66, 30.49], [0.7, 7.63, 30.82]], "relaxed_positions_A": [[3.55, 8.67, 6.6], [0.92, 3.66, 6.77], [4.08, 6.62, 6.92], [0.16, 1.09, 7.7], [2.62, 1.52, 7.38], [1.41, 8.83, 7.47], [5.45, 4.92, 7.4], [1.23, 2.33, 7.62], [2.19, 6.56, 7.81], [4.39, 0.55, 8.18], [0.46, 5.21, 8.24], [7.53, 7.51, 8.24], [4.87, 7.45, 8.75], [5.33, 2.5, 8.75], [5.3, 4.13, 8.8], [1.17, 2.96, 9.17], [2.55, 8.98, 9.3], [6.35, 7.93, 9.29], [6.09, 9.52, 9.51], [6.7, 4.43, 9.66], [4.0, 4.66, 9.64], [3.17, 6.75, 10.16], [7.22, 1.97, 10.06], [1.36, 5.56, 10.32], [2.29, 0.06, 10.78], [6.56, 7.28, 10.76], [2.39, 3.55, 10.9], [0.72, 0.31, 10.95], [3.17, 1.41, 10.95], [7.48, 5.4, 11.57], [2.82, 8.43, 11.71], [0.4, 3.33, 11.84], [6.28, 1.48, 12.07], [3.73, 5.92, 12.23], [7.01, 8.9, 12.31], [3.51, 3.38, 12.92], [5.94, 4.47, 12.92], [4.28, 1.24, 12.95], [0.18, 7.06, 13.03], [4.36, 4.74, 13.16], [5.17, 8.8, 13.52], [7.34, 2.8, 13.72], [3.34, 7.6, 13.77], [2.6, 0.2, 14.08], [7.85, 0.33, 14.24], [0.32, 4.82, 14.43], [0.21, 6.44, 14.54], [4.05, 5.29, 14.68], [5.45, 1.88, 14.79], [1.34, 0.72, 14.94], [1.23, 2.35, 15.04], [1.64, 6.84, 15.23], [6.89, 6.97, 15.39], [6.05, 9.11, 15.7], [2.15, 4.36, 15.76], [4.22, 7.9, 15.95], [5.13, 2.43, 16.31], [1.37, 0.11, 16.44], [5.22, 5.93, 16.52], [3.56, 2.69, 16.55], [5.99, 3.79, 16.55], [2.38, 7.8, 17.16], [5.77, 1.24, 17.24], [3.21, 5.69, 17.4], [1.16, 3.86, 17.66], [6.56, 8.31, 17.82], [2.0, 1.74, 17.9], [6.33, 5.76, 18.51], [0.82, 6.86, 18.51], [7.1, 3.62, 18.54], [3.01, 9.44, 18.62], [7.19, 7.12, 18.75], [0.16, 1.64, 19.12], [2.22, 5.19, 19.31], [6.28, 0.44, 19.36], [5.43, 2.58, 19.67], [2.73, 2.71, 19.83], [3.15, 7.2, 20.02], [3.04, 8.83, 20.13], [6.87, 7.67, 20.27], [0.33, 4.26, 20.39], [4.17, 3.11, 20.53], [4.06, 4.73, 20.63], [4.47, 9.22, 20.82], [1.77, 9.35, 20.98], [1.03, 1.95, 21.29], [4.98, 6.75, 21.35], [7.15, 0.74, 21.54], [0.01, 4.81, 21.9], [4.19, 2.49, 22.03], [0.1, 8.31, 22.12], [6.39, 5.07, 22.14], [0.87, 6.17, 22.15], [5.31, 0.65, 22.75], [0.65, 3.63, 22.83], [6.04, 8.07, 22.99], [3.99, 6.21, 23.25], [1.54, 1.1, 23.37], [4.86, 4.14, 23.5], [1.22, 8.12, 24.12], [3.66, 9.25, 24.12], [1.96, 5.96, 24.12], [5.82, 2.28, 24.23], [2.08, 9.48, 24.33], [3.01, 3.96, 24.74], [5.11, 7.59, 24.96], [1.19, 2.76, 24.92], [0.4, 4.88, 25.47], [5.63, 5.04, 25.5], [6.34, 0.06, 25.48], [6.05, 1.65, 25.71], [1.81, 0.54, 25.82], [3.11, 6.53, 25.88], [7.04, 5.4, 26.31], [7.0, 7.03, 26.3], [7.48, 2.2, 26.26], [4.88, 2.13, 26.74], [3.79, 4.3, 26.77], [0.01, 8.93, 26.89], [2.15, 2.92, 27.37], [3.26, 7.31, 27.31], [6.97, 4.76, 27.82], [3.3, 0.78, 27.65], [1.91, 8.07, 27.81], [4.34, 8.49, 27.02], [0.15, 2.84, 28.25], [3.91, 6.11, 28.19], [7.81, 0.66, 28.66], [3.61, 2.9, 50.87], [5.76, 5.31, 51.03], [1.4, 5.27, 51.02], [7.58, 2.91, 51.0], [3.58, 5.29, 50.9], [6.24, 2.93, 50.95], [0.97, 2.88, 50.94], [3.59, 5.29, 48.41], [5.85, 2.92, 48.45], [1.37, 2.89, 48.45], [7.56, 5.29, 48.45], [3.61, 2.9, 48.44], [6.22, 5.31, 48.44], [0.95, 5.27, 48.43], [3.62, 2.9, 45.9], [5.81, 5.29, 45.9], [1.37, 5.29, 45.9], [7.59, 2.9, 45.9], [3.59, 5.29, 45.9], [6.25, 2.9, 45.9], [0.98, 2.91, 45.9], [3.59, 5.29, 43.35], [5.83, 2.91, 43.35], [1.4, 2.9, 43.35], [7.56, 5.29, 43.35], [3.62, 2.9, 43.35], [6.22, 5.29, 43.35], [0.95, 5.29, 43.35], [3.62, 2.9, 40.79], [5.81, 5.29, 40.79], [1.37, 5.29, 40.79], [7.59, 2.9, 40.79], [3.59, 5.29, 40.79], [6.25, 2.9, 40.79], [0.98, 2.91, 40.79], [3.59, 5.29, 38.24], [5.83, 2.91, 38.24], [1.4, 2.9, 38.24], [7.56, 5.29, 38.24], [3.62, 2.9, 38.24], [6.22, 5.29, 38.24], [0.95, 5.29, 38.24], [3.62, 2.9, 35.68], [5.81, 5.29, 35.68], [1.37, 5.29, 35.68], [7.59, 2.9, 35.68], [3.59, 5.29, 35.68], [6.25, 2.9, 35.68], [0.98, 2.91, 35.68], [3.62, 5.3, 33.12], [5.82, 2.95, 33.07], [1.37, 2.9, 33.16], [7.56, 5.29, 33.22], [3.59, 2.83, 33.1], [6.23, 5.31, 33.28], [0.96, 5.26, 33.19], [3.54, 2.93, 30.73], [5.49, 5.4, 29.78], [1.26, 5.33, 30.7], [7.43, 2.97, 30.72], [3.44, 5.21, 30.78], [6.12, 2.98, 30.52], [0.83, 2.92, 30.64], [3.56, 7.68, 50.87], [5.81, 0.54, 51.03], [1.46, 0.5, 51.02], [7.53, 7.68, 51.0], [3.63, 0.52, 50.9], [6.18, 7.7, 50.95], [0.92, 7.65, 50.94], [3.64, 0.52, 48.41], [5.8, 7.69, 48.45], [1.32, 7.66, 48.45], [7.61, 0.52, 48.45], [3.56, 7.68, 48.44], [6.28, 0.54, 48.44], [1.0, 0.5, 48.43], [3.56, 7.68, 45.9], [5.86, 0.52, 45.9], [1.42, 0.51, 45.9], [7.54, 7.68, 45.9], [3.64, 0.52, 45.9], [6.2, 7.67, 45.9], [0.93, 7.68, 45.9], [3.64, 0.52, 43.35], [5.78, 7.68, 43.35], [1.34, 7.67, 43.35], [7.61, 0.52, 43.35], [3.56, 7.68, 43.35], [6.28, 0.51, 43.35], [1.0, 0.52, 43.35], [3.56, 7.68, 40.79], [5.86, 0.52, 40.79], [1.42, 0.51, 40.79], [7.54, 7.68, 40.79], [3.64, 0.52, 40.79], [6.2, 7.67, 40.79], [0.93, 7.68, 40.79], [3.64, 0.52, 38.24], [5.78, 7.68, 38.24], [1.34, 7.67, 38.24], [7.61, 0.52, 38.24], [3.56, 7.68, 38.24], [6.28, 0.51, 38.24], [1.0, 0.52, 38.24], [3.56, 7.68, 35.68], [5.86, 0.52, 35.68], [1.42, 0.51, 35.68], [7.54, 7.68, 35.68], [3.64, 0.52, 35.68], [6.2, 7.67, 35.68], [0.93, 7.68, 35.68], [3.66, 0.51, 33.26], [5.78, 7.66, 32.98], [1.3, 7.67, 33.17], [7.6, 0.53, 33.09], [3.53, 7.74, 32.99], [6.26, 0.54, 33.06], [1.0, 0.52, 33.14], [3.47, 7.6, 30.56], [5.84, 0.5, 30.14], [1.3, 0.41, 30.51], [7.35, 7.64, 30.61], [3.53, 0.63, 29.83], [6.01, 7.66, 30.51], [0.73, 7.64, 30.82]], "largest_force_eV_per_A": 0.013}, "notes_on_the_results": {"warnings": ["Y₂SiO₅'s bare levels, and so the dipole, are those of its partly filled plane, and may be far from a real surface's. So may the line-up, where the crystals hardly bond.", "In the slab of Ca₃BN₃, the elements' potentials have shifted from the bulk's by amounts that differ by 0.27 eV, and their mean places its edges."]}, "run_times": ["structure search with the learned potential PET-MAD and D3 (254 atoms): 699 s on 16 vCPUs (AMD EPYC).", "r²SCAN+rVV10 potentials and edges of a bulk crystal in our DFT code, 2 runs (7 to 32 atoms): 4 to 22 s each on 16 vCPUs (AMD EPYC, Intel Xeon).", "HSE06 band edges of a bulk crystal in our DFT code (32 atoms): 7 s on 60 vCPUs (AMD EPYC).", "HSE06 band edges of a bulk crystal in our DFT code (7 atoms): 16 s on 16 vCPUs (Intel Xeon).", "r²SCAN+rVV10 relaxation of a slab in our DFT code, 3 runs (126 to 254 atoms): 67 to 808 s each on 16 vCPUs (AMD EPYC, Intel Xeon).", "r²SCAN+rVV10 single point of a slab in our DFT code, 3 runs (126 to 254 atoms): 60 to 292 s each on 16 vCPUs (AMD EPYC, Intel Xeon)."]}